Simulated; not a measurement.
{"property": "nucleation of a metal on a surface: a small cluster, flat against heaped", "metal": "Co", "atoms": 4, "substrate": "α-cristobalite SiO₂(101) with 2.4 OSiMe₃ and 2.4 OH per nm²", "series": ["Co clusters on α-cristobalite SiO₂(101) with 2.4 OSiMe₃ and 2.4 OH per nm², by the number of atoms", "Clusters of 4 atoms on α-cristobalite SiO₂(101) with 2.4 OSiMe₃ and 2.4 OH per nm², by the metal", "Clusters of 4 Co atoms, by the substrate"], "slab": "The slab was cut from the bulk crystal, with two sheets of tetrahedra. Its lowest layers are held at the bulk's places, and their cut bonds are capped with H. Its top was annealed with the learned potential PET-MAD-S 1.6, and r²SCAN+rVV10 then chose among several forms. SiMe₃ took the place of H in half of the silanols. Its cell has 160 atoms. The groups are crowded, and this is one of several ways to place them.", "method": "Plane-wave PAW DFT, with a dipole correction, a 2×2 k-mesh and 0.03 eV of Gaussian smearing, from which the energies are extrapolated to none. r²SCAN+rVV10 (cutoff 570 eV) chose the structures. PBEsol (510 eV) and rev-vdW-DF2 (510 eV) relaxed those again wherever they give a value, with no wider search. All are on r²SCAN+rVV10's lattice. HSE06+D3(BJ) (510 eV) gives single points on r²SCAN+rVV10's structures. In the DFT code each final energy had a search for lower electronic states with collinear spins, which doesn't try every magnetic order. There is no spin–orbit, zero-point or thermal term, and no vibrations were calculated. The free atom is in each method's lowest state, which needn't be the real atom's.", "search": "The learned potentials PET-MAD-S v1.6.0 and PET-OMat-S v1.0.0 (with D3) and a third one relaxed 522 random, grown and altered starts, some of them as deep as the lone adatom, and any that split or came within 4.3 Å of its periodic image was dropped. r²SCAN+rVV10 at 450 eV on a 1×1 k-mesh shifted off Γ began to relax 35 of their low structures, and went on with 13, of which 8 had the full settings. A potential also chose some of the relaxations' steps, but every structure here ends on DFT's own forces (at most 0.06 eV/Å, or 0.08 in the other relaxed methods). rev-vdW-DF2's values for the heaped cluster of 4 are from another structure, which another search had chosen, and which is 0.06 eV lower in that method.", "definitions": "A cluster is heaped if an atom sits on top of others, or stands over 1.2 Å above one and clearly further from the slab, so an upright one counts. Any other is called flat, and can be tilted, puckered or even three-dimensional. Either may be a saddle. One under which a bond of the slab has parted counts apart, as reacted. Reactions, alloying and defects weren't searched for. But for their difference, the energies are of the lower of flat and heaped, and a positive binding is a gain.", "known_errors": "This method missed our own marks against measurements. In r²SCAN+rVV10, dimers' binding on metals had a median error of 47% (0.09 eV; always guessing the measured median gives 34%), too strong in 6 of 14, with the right sign in 10 of 11 changes over 0.1 eV. Lone atoms' binding, nearly all on metals, had a median error of 26% (0.53 eV; always guessing the measured median gives 15%), too strong in 21 of 26, with the right sign in 48 of 62 changes over 0.1 eV. Whether the flat cluster of six is the lower gave the observed wetting in 50 of 59 pairs, and wrongly said 'wets' in 9 and 'does not wet' in 0, while guessing that metals alone are wetted gets 50. No nitride, silica or passivated face was among these. A search of twice the effort from another seed, on 25 random pairs of this sort, ended over 0.1 eV lower for 8 of 129 structures and as much higher for 1 (by at most 1.2 eV, or 11% of that one's binding against free atoms). It found 6 forms that the first hadn't, and missed 3. With a denser mesh (and a metal one layer thicker) or a wider sheet, the binding per atom of 12 clusters of four against free atoms moved by at most 0.09 eV (2%). Heaped less flat moved by at most 0.11 eV (10% of its mean size), but for one case whose new search missed the lowest heap, by 2.0 eV.", "doubts": ["Some of these results are doubtful; see the notes after them."], "note": "Its flat form's atoms differ in height by 1.2 Å, so that form isn't a level layer. Its heaped form reaches 1.1 Å deeper than the flat one, into the surface or a hollow of it, and so isn't a mound on top.", "energies_eV": {"heaped less flat, for the whole cluster (positive if flat is lower)": {"r²SCAN+rVV10": -0.77, "PBEsol": -1.23, "rev-vdW-DF2": -0.72, "HSE06+D3(BJ)": -0.33}, "binding per atom, against lone adatoms": {"r²SCAN+rVV10": 1.53, "PBEsol": 2.45, "rev-vdW-DF2": 1.97, "HSE06+D3(BJ)": 0.91}, "binding of the last atom, against a lone adatom": {"r²SCAN+rVV10": 2.44, "PBEsol": 3.39, "rev-vdW-DF2": 2.69}, "energy per atom over the bulk metal": {"r²SCAN+rVV10": 2.56, "PBEsol": 2.67, "rev-vdW-DF2": 2.62}, "binding per atom, against free atoms": {"r²SCAN+rVV10": 2.34, "PBEsol": 3.15, "rev-vdW-DF2": 2.55, "HSE06+D3(BJ)": 1.5}, "binding against two clusters, of 2 and 2 atoms": {"r²SCAN+rVV10": 2.38, "PBEsol": 3.89, "rev-vdW-DF2": 2.86, "HSE06+D3(BJ)": 1.08}}, "agreement_on_the_sign": {"heaped less flat, for the whole cluster (positive if flat is lower)": "all 4 methods agree", "binding per atom, against lone adatoms": "all 4 methods agree"}, "reacted_over_the_lowest_intact_in_r²SCAN+rVV10_eV": -2.19, "structures_in_r²SCAN+rVV10": {"surface_cell_ang": [[12.86, 0.0], [-2.05, 12.69]], "flat": {"shape": "three-dimensional", "raised_atoms": 0, "distances_between_neighbours_ang": [2.24, 2.26, 2.28, 2.31, 2.38], "each_atom's_nearest_in_the_slab_ang": ["O 2.12, H 2.43", "H 1.85, H 1.99, C 2.26", "O 2.37, H 2.37, H 2.39", "H 1.79, C 2.30"], "heights_over_the_clean_slab's_highest_atom_but_H_ang": [-1.94, -0.75, -1.33, -0.82], "largest_move_of_a_slab_atom_but_H_ang": 0.97, "bader_charge_e": 0.26, "atoms'_Hirshfeld_moments_muB": [1.9, 1.8, 2.4, 1.8], "moment_of_the_cell_muB": 8.0, "highest_filled_and_lowest_empty_level_on_the_mesh_from_the_vacuum_eV": [-2.89, -1.83], "binding_within_the_cluster_lifted_off_and_frozen_eV": 7.02, "binding_of_that_frozen_cluster_to_the_slab_eV": 1.56, "distance_to_its_periodic_image_ang": 10.0, "atoms_from_its_middle_ang": ["Co -1.14 1.29 -0.73", "Co -0.85 -0.67 0.46", "Co 1.19 -1.45 -0.12", "Co 0.80 0.84 0.39"], "nearest_slab_atoms_ang": ["H 2.55 0.44 0.35", "H -1.92 -2.02 -0.21", "H -2.64 -1.09 1.23", "O -2.28 2.55 -1.99", "H 0.79 0.24 -1.76", "C -2.64 -2.05 0.66", "C 3.00 1.49 0.27", "H 2.57 2.08 -0.54", "O 1.47 -0.36 -2.20", "H 2.93 2.01 1.23", "H -2.70 3.32 -1.59", "H 1.01 3.32 1.62", "H -2.36 -2.86 1.31", "O -1.56 0.83 -3.67", "H -3.92 0.02 -1.21", "H -2.35 4.02 0.18", "Si -2.40 2.20 -3.59", "H 0.36 -4.45 0.97"]}, "heaped": {"shape": "three-dimensional", "raised_atoms": 1, "distances_between_neighbours_ang": [2.2, 2.28, 2.28, 2.3, 2.37, 2.38], "each_atom's_nearest_in_the_slab_ang": ["O 2.05, O 2.15", "O 2.00, H 2.15", "O 1.95, H 2.02", "H 2.88, H 3.14, H 3.17"], "heights_over_the_clean_slab's_highest_atom_but_H_ang": [-3.01, -1.83, -2.21, -0.74], "largest_move_of_a_slab_atom_but_H_ang": 1.19, "bader_charge_e": 0.67, "atoms'_Hirshfeld_moments_muB": [1.9, 1.9, 1.7, 2.5], "moment_of_the_cell_muB": 8.0, "highest_filled_and_lowest_empty_level_on_the_mesh_from_the_vacuum_eV": [-2.97, -2.08], "binding_within_the_cluster_lifted_off_and_frozen_eV": 7.08, "binding_of_that_frozen_cluster_to_the_slab_eV": 2.27, "distance_to_its_periodic_image_ang": 10.7, "atoms_from_its_middle_ang": ["Co 0.15 -0.89 -1.06", "Co 1.12 0.80 0.11", "Co -1.04 0.89 -0.26", "Co -0.24 -0.80 1.21"], "nearest_slab_atoms_ang": ["O -2.06 1.88 -1.60", "O 2.51 2.02 -0.66", "H -0.57 2.49 0.88", "O -0.63 -1.06 -2.95", "O 1.79 -2.22 -1.45", "H 1.59 1.65 2.04", "H -2.35 2.19 1.06", "Si -1.38 0.51 -2.52", "C -1.52 2.85 1.34", "H 2.47 -2.01 -0.81", "H 3.65 -0.06 -0.12", "H -2.99 2.12 -1.70", "C 2.15 2.60 2.10", "H -1.17 -3.41 1.99", "Si 2.93 3.20 0.50", "Si -0.77 -2.58 -3.47", "Si 2.58 2.17 -2.31", "H -2.77 -1.88 -0.29", "H 3.83 0.12 1.62", "C 3.98 -0.57 0.79", "H 3.33 -1.42 0.98", "H -1.39 2.76 2.42", "H -0.61 -4.01 0.44", "Si 2.16 -2.81 -2.95"]}, "reacted": {"shape": "three-dimensional", "distances_between_neighbours_ang": [2.18, 2.21, 2.27, 2.28, 2.44, 2.79], "each_atom's_nearest_in_the_slab_ang": ["H 1.66, H 1.77, C 2.47", "H 1.79, H 1.93, C 2.20, O 2.35, C 2.53", "H 1.70, O 2.14, O 2.29", "H 1.71, O 1.85, C 2.12"], "heights_over_the_clean_slab's_highest_atom_but_H_ang": [-0.69, -1.15, -2.5, -1.72], "slab_bonds_parted": {"C–H": 1, "H–O": 1}, "largest_move_of_a_slab_atom_but_H_ang": 2.48, "bader_charge_e": 2.06, "atoms'_Hirshfeld_moments_muB": [1.8, 1.9, 1.9, 2.3], "moment_of_the_cell_muB": 8.0, "highest_filled_and_lowest_empty_level_on_the_mesh_from_the_vacuum_eV": [-3.12, -2.24], "distance_to_its_periodic_image_ang": 10.7, "atoms_from_its_middle_ang": ["Co -0.73 -0.80 0.83", "Co 0.63 1.17 0.36", "Co -1.09 0.52 -0.99", "Co 1.19 -0.89 -0.20"], "nearest_slab_atoms_ang": ["H 0.48 -1.94 0.94", "H -1.12 0.92 0.67", "O 1.73 -1.23 -1.94", "H 0.35 2.52 1.70", "H -1.82 -2.23 0.07", "C 2.72 0.49 0.31", "O -2.40 1.96 -1.86", "H -2.55 -1.73 1.66", "O -1.61 0.00 -3.15", "O 1.36 2.84 -1.12", "H 2.89 0.95 1.29", "C -2.49 -2.54 0.91", "H 3.02 1.21 -0.46", "C 1.22 3.23 1.71", "H 2.90 -2.92 -0.35", "H -2.61 2.87 -1.61", "H 2.01 2.77 2.32", "Si -2.47 1.37 -3.39", "Si 4.09 -0.77 0.22", "C 3.58 -2.56 0.43", "H -2.06 -3.42 1.37", "Si 1.91 3.88 0.09", "H 3.05 -2.69 1.38", "H -4.01 -0.65 -1.10", "Si 1.45 -1.83 -3.35"]}}, "states_in_HSE06+D3(BJ)": {"flat": {"moment_of_the_cell_muB": 8.0, "highest_filled_and_lowest_empty_level_on_the_mesh_from_the_vacuum_eV": [-3.21, -1.41]}, "heaped": {"moment_of_the_cell_muB": 8.0, "highest_filled_and_lowest_empty_level_on_the_mesh_from_the_vacuum_eV": [-2.95, -1.35]}, "clean slab": {"band_edges_from_the_vacuum_on_a_2x2_mesh_through_Gamma_eV": [-7.51, -0.78]}, "D3's_part_of_heaped_less_flat_which_can_jump_with_coordination_eV": -0.17}, "lone_adatom": {"binding_against_the_free_atom_eV": {"r²SCAN+rVV10": 0.8, "PBEsol": 0.7, "rev-vdW-DF2": 0.58, "HSE06+D3(BJ)": 0.59}, "in_r²SCAN+rVV10": {"each_atom's_nearest_in_the_slab_ang": ["O 2.08"], "heights_over_the_clean_slab's_highest_atom_but_H_ang": [-2.02], "largest_move_of_a_slab_atom_but_H_ang": 0.51, "bader_charge_e": 0.15, "atoms'_Hirshfeld_moments_muB": [2.7], "moment_of_the_cell_muB": 3.0, "highest_filled_and_lowest_empty_level_on_the_mesh_from_the_vacuum_eV": [-3.64, -2.06]}}, "free_atom's_unpaired_electrons": {"r²SCAN+rVV10": 3.0, "PBEsol": 3.0, "rev-vdW-DF2": 3.0, "HSE06+D3(BJ)": 3.0}, "bulk_metal_cohesive_energy_eV": {"r²SCAN+rVV10": 4.89, "PBEsol": 5.82, "rev-vdW-DF2": 5.17}, "fcc_Co_over_the_hcp_that_is_the_reference_eV": {"r²SCAN+rVV10": -0.04, "PBEsol": 0.02, "rev-vdW-DF2": 0.02}, "clean_slab_in_r²SCAN+rVV10": {"band_edges_from_the_vacuum_on_a_2x2_mesh_through_Gamma_eV": [-6.86, -0.93]}, "other_runs": "Those of the lone adatom, the clean slab and the other references are in this pair's record of two atoms, and each smaller cluster's in its own.", "notes_on_the_results": {"doubts": ["Under the lone adatom, a slab atom over 4.5 Å away moved by 0.5 Å, so its energy may include a change of the surface itself.", "The lone adatom lies 2.0 Å below the slab's highest atom but H, and so in the surface or a hollow of it.", "Under the flat cluster of 3, a slab atom over 4.5 Å away moved by 0.4 Å, so its energy may include a change of the surface itself.", "An atom of the flat cluster of 3 lies 2.1 Å below the slab's highest atom but H, and so in the surface or a hollow of it.", "Under the heaped cluster of 3, a slab atom over 4.5 Å away moved by 2.1 Å, so its energy may include a change of the surface itself.", "An atom of the heaped cluster of 3 lies 2.2 Å below the slab's highest atom but H, and so in the surface or a hollow of it.", "Under the flat cluster, a slab atom over 4.5 Å away moved by 1.0 Å, so its energy may include a change of the surface itself.", "An atom of the flat cluster lies 1.9 Å below the slab's highest atom but H, and so in the surface or a hollow of it.", "Under the heaped cluster, a slab atom over 4.5 Å away moved by 0.8 Å, so its energy may include a change of the surface itself.", "An atom of the heaped cluster lies 3.0 Å below the slab's highest atom but H, and so in the surface or a hollow of it.", "With 2, 3 and 4 Co a reacted structure lies lower in r²SCAN+rVV10, so the intact ones that the energies use are only metastable.", "The program questioned the state or energy of the lone adatom in HSE06+D3(BJ) (dispersion_reference_change), the flat cluster in HSE06+D3(BJ) (lost_charge_order) and the heaped cluster in HSE06+D3(BJ) (dispersion_reference_change, lost_charge_order)."]}, "run_times": ["relaxations with a learned potential, and not DFT, 5 runs (164 atoms): 1 to 24 s each on one shared H100.", "search for a cluster's structures on the learned potential PET-MAD-S v1.6.0 (164 atoms): 2,160 s on 8 vCPUs (AMD EPYC).", "search for a cluster's structures on the learned potential PET-OMat-S v1.0.0 (164 atoms): 1,440 s on 8 vCPUs (Intel Xeon).", "r²SCAN+rVV10 points of a first look at a cluster, in the DFT code, 9 runs (164 atoms): 231 to 1,298 s each on 8 vCPUs (AMD EPYC, AMD EPYC 9755, Intel Xeon).", "r²SCAN+rVV10 points of a first look at a cluster (first steps chosen on PET-MAD-S v1.6.0, corrected to them), in the DFT code, 11 runs (164 atoms): 215 to 749 s each on 8 vCPUs (AMD EPYC, AMD EPYC 9755, Intel Xeon).", "r²SCAN+rVV10 points of a first look at a cluster (first steps chosen on PET-OMat-S v1.0.0, corrected to them), in the DFT code, 8 runs (164 atoms): 360 to 1,175 s each on 8 vCPUs (AMD EPYC, AMD EPYC 9755, Intel Xeon).", "r²SCAN+rVV10 points that relax a cluster (first steps chosen on PET-MAD-S v1.6.0, corrected to them), in the DFT code, 2 runs (164 atoms): 1,333 to 1,913 s each on 8 vCPUs (Intel Xeon).", "r²SCAN+rVV10 points that relax a cluster, in the DFT code, 7 runs (164 atoms): 463 to 2,454 s each on 8 vCPUs (AMD EPYC, AMD EPYC 9755, Intel Xeon).", "r²SCAN+rVV10 points that relax a cluster, with the search for lower states (first steps chosen on PET-MAD-S v1.6.0, corrected to them), in the DFT code, 2 runs (164 atoms): 2,869 to 5,383 s each on 16 vCPUs (AMD EPYC, Intel Xeon).", "r²SCAN+rVV10 points that relax a cluster, with the search for lower states, in the DFT code, 3 runs (164 atoms): 2,536 to 3,319 s each on 16 vCPUs (AMD EPYC, Intel Xeon).", "search for a cluster's structures at the lone adatom's depth, on the learned potential PET-MAD-S v1.6.0, 2 runs (164 atoms): 495 to 645 s each on 16 vCPUs (AMD EPYC).", "search for a cluster's structures at the lone adatom's depth, on the learned potential PET-OMat-S v1.0.0, 2 runs (164 atoms): 513 to 514 s each on 16 vCPUs (AMD EPYC).", "r²SCAN+rVV10 points that relax a cluster (first steps chosen on PET-OMat-S v1.0.0, corrected to them), in the DFT code, 2 runs (164 atoms): 1,214 to 2,077 s each on 8 vCPUs (AMD EPYC).", "r²SCAN+rVV10 points that relax a cluster, with the search for lower states (first steps chosen on PET-OMat-S v1.0.0, corrected to them), in the DFT code (164 atoms): 968 s on 16 vCPUs (AMD EPYC).", "r²SCAN+rVV10 points of a first look at a cluster (first steps chosen on PET-MAD-S v1.6.0, corrected to them), in the DFT code, 4 runs (164 atoms): 22 to 51 s each on one H100.", "r²SCAN+rVV10 points of a first look at a cluster (first steps chosen on PET-OMat-S v1.0.0, corrected to them), in the DFT code, 3 runs (164 atoms): 25 to 29 s each on one H100.", "r²SCAN+rVV10 points that relax a cluster (first steps chosen on PET-MAD-S v1.6.0, corrected to them), in the DFT code, 2 runs (164 atoms): 59 s each on one H100.", "r²SCAN+rVV10 points that relax a cluster, with the search for lower states (first steps chosen on PET-MAD-S v1.6.0, corrected to them), in the DFT code, 2 runs (164 atoms): 51 to 62 s each on one H100.", "PBEsol points that relax a cluster, with the search for lower states (first steps chosen on PET-MAD-S v1.6.0, corrected to them), in the DFT code (164 atoms): 666 s on 16 vCPUs (AMD EPYC).", "rev-vdW-DF2 points that relax a cluster, with the search for lower states (first steps chosen on PET-MAD-S v1.6.0, corrected to them), in the DFT code (164 atoms): 1,325 s on 16 vCPUs (Intel Xeon).", "HSE06+D3(BJ) single point of a cluster on its slab, with the search for lower states, in the DFT code, 2 runs (164 atoms): 477 to 515 s each on one H100.", "r²SCAN+rVV10 single points of a cluster lifted off its slab, with the search for lower states, in the DFT code (4 atoms): 1,263 s on 8 vCPUs (Intel Xeon).", "PBEsol points that relax a cluster, with the search for lower states (first steps chosen on PET-MAD-S v1.6.0, corrected to them), in the DFT code (164 atoms): 127 s on one H100.", "rev-vdW-DF2 points that relax a cluster, with the search for lower states (first steps chosen on PET-MAD-S v1.6.0, corrected to them), in the DFT code (164 atoms): 117 s on one H100.", "r²SCAN+rVV10 single points of a cluster lifted off its slab, with the search for lower states, in the DFT code (4 atoms): 28 s on one H100."]}